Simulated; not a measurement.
{"series": "The size of Co on a site of Al in crystals with a gap, at the charge 0", "what_changes": "the host", "about": "These values are gathered from the members' own records, and the series may have further members that aren't given here. A pair of members is compared in the methods that have both. The methods disagree on it if two put it in opposite orders, each by more than any stated margin, and it's otherwise too close to tell if one is within that margin. Signs are counted likewise. A percentage is null where the mean size is within the margin. Agreement between methods doesn't show that they're right.", "quantities": [{"quantity": "the relaxation volume, in Å³", "methods_and_checks": ["Plane-wave PAW DFT, from supercells' stresses, with each method on its own lattice. Against measurements, and as a share of their mean size, HSE06 missed the volumes of 12 dopants in Si, Ge, GaAs and diamond by 20% on average, the pressure shifts of 16 levels in Si, Ge, GaAs and InP by 19%, and the traceless dipoles of 6 defects in Si and diamond by 26%, with every clear sign right. Most of those levels' shifts are largely the band's own. No other host was checked, and so no oxide or nitride."], "members": [{"member": "rhombohedral LaAlO3", "HSE06": -0.2, "DD-r²SCAN": 0.7, "r²SCAN": 0.3}, {"member": "wurtzite AlN", "HSE06": 1.9, "DD-r²SCAN": 1.9, "r²SCAN": 1.8}, {"member": "zinc-blende AlAs", "HSE06": -1.4, "DD-r²SCAN": -2.2, "r²SCAN": -4.7}, {"member": "α-Al2O3", "HSE06": -0.1, "DD-r²SCAN": 0.6, "r²SCAN": 0.1}], "agreement": {"margin": 0.7, "all methods": {"on_each_member's_sign": {"agree": 2, "disagree": 0, "too_close_to_tell": 2}, "on_each_pair's_order": {"agree": 5, "disagree": 0, "too_close_to_tell": 1}}, "DD-r²SCAN against HSE06": {"on_each_member's_sign": {"agree": 2, "disagree": 0, "too_close_to_tell": 2}, "on_each_pair's_order": {"agree": 5, "disagree": 0, "too_close_to_tell": 1}, "mean_difference": 0.2, "mean_absolute_difference_as_percent_of_the_mean_size": 66.7, "mean_absolute_difference_in_changes_between_members_as_percent_of_their_mean_size": 58.0}, "r²SCAN against HSE06": {"on_each_member's_sign": {"agree": 2, "disagree": 0, "too_close_to_tell": 2}, "on_each_pair's_order": {"agree": 5, "disagree": 0, "too_close_to_tell": 1}, "mean_difference": -0.675, "mean_absolute_difference_as_percent_of_the_mean_size": 113.9, "mean_absolute_difference_in_changes_between_members_as_percent_of_their_mean_size": 117.0}}}]}